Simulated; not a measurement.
{"formula": "ScMnNiGe2", "space_group": "I-4m2", "property": "plasma frequency and Fermi velocity", "method": {"name": "r²SCAN", "program": "The DFT code and BoltzTraP2 26.3.1", "known_error": "In our tests on 28 metals, its plasma frequencies missed the measured ones by 13% in the median and were mostly too high, most of all in the magnets Fe and FeSn, at 1.7 and 2.6 times the measured."}, "notes": ["BoltzTraP2 interpolated the bands from 144 irreducible k-points. The sums over the Fermi surface are at 300 K, without spin–orbit coupling, averaged over magnetic domains. The plasma frequency is Drude's, unscreened. All electrons are taken to have one mean free path λ, which isn't calculated. Correlations that make electrons heavier are left out.", "These are the figures of the magnetic order that is given, and can change much with that order.", "The remaining notes are on the crystal's structure and ground state.", "r²SCAN can give a metal moments that are too large, or that the real one lacks, and can choose the wrong order."], "caution": "The crystal's structure or ground state is in some doubt; see the notes after the results.", "values": {"plasma_frequency_eV": 2.05, "rms_fermi_velocity_1e5_m_per_s": 2.61, "resistivity_times_mean_free_path_1e-16_ohm_m2": 32.9, "lowest_plasma_frequency_eV": 1.9, "highest_plasma_frequency_eV": 2.31, "resistivity_times_mean_free_path_along_best_axis_1e-16_ohm_m2": 26.7, "resistivity_times_mean_free_path_along_worst_axis_1e-16_ohm_m2": 37.1}, "structure": {"cell": {"a": 3.861, "c": 10.58}, "sites": [["Sc", "2a", 0, 0, 0], ["Mn", "2c", 0, 0.5, 0.25], ["Ni", "2d", 0, 0.5, 0.75], ["Ge", "4e", 0, 0, 0.3867]], "relaxed_in": "r²SCAN", "starting_structure": "a guess, made by putting other elements into a known structure and scaling its cell"}, "ground_state": {"method": "r²SCAN", "program": "dft", "energy_above_hull_meV_per_atom": 53, "magnetic_order": "antiferromagnetic"}, "notes_on_the_results": {"notes": ["The plasma frequency is 1.90 eV in the ab plane and 2.31 along c, with a root mean square of 2.05. On their own k-mesh, these sums have 0.37 states per eV and atom at the Fermi level.", "The resistivity times λ is 37.1 × 10⁻¹⁶ Ω m² in the ab plane and 26.7 along c, with a harmonic mean of 32.9.", "The remaining notes are on the crystal's structure and ground state.", "A non-collinear magnetic order, of which none was calculated, is likely to be lower.", "In its magnetic order, a distortion strains the crystal by up to 0.5% and shifts atoms by up to 0.01 Å, which is averaged out in the structure that is given."]}, "run_times": {"this_property": ["r²SCAN single point with band energies, 3 runs (20 atoms, 576 k-points, spin-polarised): from 1.9 min (bands at 60 k-points) to 3.9 min (bands at 320 k-points) on 16 vCPUs (AMD EPYC), summing to 8.2 min.", "BoltzTraP2, band interpolation and Boltzmann transport, 2 runs (20 atoms): 5 s (14 bands, 60 irreducible k-points) and 5 s (16 bands, 144 irreducible k-points) on 4 vCPUs (AMD EPYC).", "Together these used 2.2 vCPU-hours."]}}